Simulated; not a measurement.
{"formula": "Ra3Ca2Si2N6", "space_group": "C2/c", "property": "Bader charges", "method": {"name": "r²SCAN, with Bader's analysis of the density", "program": "our DFT code", "known_error": "In our tests on over 100 crystals, our DFT code's and VASP's mean charges of an element differed by 0.01 e in the median, and by about 0.3 e at most, in perchlorates, where our DFT code's match a calculation with all the electrons."}, "notes": ["Sites are numbered by element in the order of the structure's list, and are given only where an element's atoms differ by 0.05 e or more.", "A Bader charge is not an oxidation state: in a salt it's usually smaller, and in an alloy it also counts how the atoms share the space.", "Our own script averages the atoms' charges, and gives any maximum of the density on a bond between two like atoms of a non-metal or metalloid to those atoms.", "The values leave out spin–orbit coupling.", "The remaining notes are on the crystal's structure and ground state.", "Nearly all the compounds of Ra from which the hull is built are copies of like elements' compounds, so a missing competing phase is likelier than usual.", "The gap in r²SCAN is typically 20 to 30% too narrow, by our tests."], "structure": {"cell": {"a": 10.18, "b": 7.02, "c": 13.566, "beta": 102.95}, "sites": [["Ra", "4e", 0, 0.0847, 0.25], ["Ra", "8f", 0.0624, 0.2412, 0.9947], ["Ca", "8f", 0.1494, 0.4482, 0.7216], ["Si", "8f", 0.2211, 0.3442, 0.4194], ["N", "8f", 0.0662, 0.4522, 0.3694], ["N", "8f", 0.1722, 0.1236, 0.6639], ["N", "8f", 0.2066, 0.0947, 0.4498]], "relaxed_in": "r²SCAN", "starting_structure": "a guess, made by putting other elements into another crystal's structure, with its cell estimated from like compounds, by learned potentials and a fit to DFT's volumes"}, "values": {"mean_charges_e": {"Ra": 1.42, "Ca": 1.46, "Si": 3.07, "N": -2.22}, "charges_of_unlike_sites_e": {"N1": -2.17, "N2": -2.18, "N3": -2.29}, "mean_basin_volumes_Å3": {"Ra": 28.7, "Ca": 13.8, "Si": 3.6, "N": 19.2}}, "ground_state": {"method": "r²SCAN", "program": "our DFT code", "energy_above_hull_meV_per_atom": 0, "magnetic_order": "none"}, "run_times": {"this_property": ["Our DFT code, r²SCAN single point with Bader charges (26 atoms, 100 k-points): 47 s on 16 vCPUs (Intel Xeon)."]}}